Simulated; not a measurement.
{"property": "how strain changes a point defect's energies", "host": "zircon-type ZrSiO4", "formula": "ZrSiO4", "defect": "N on a site of O paired with N on a site of O", "symbol": "N_O–N_O", "method": "Plane-wave PAW DFT, in a supercell of 180 sites with one k-point away from Γ, Gaussian smearing of 0.01 eV and no symmetry, at 0 K and without vibrations, dispersion or spin–orbit coupling. Each charge starts from its own lowest site, structure and spin, which a search of many sites, rebonded shapes and random moves had found in r²SCAN and HSE06, without strain and with an older build. HSE06 relaxed the atoms to 0.005 eV/Å without strain, and to 0.01 at each strain of the series. DD-r²SCAN and r²SCAN each moved the atoms again, without strain. Each method has its own lattice and elastic constants, and its cutoff's middle is 510 eV in HSE06, 570 eV in DD-r²SCAN and 570 eV in r²SCAN. DD-r²SCAN is a dielectric-dependent global hybrid on r²SCAN, whose 25.7% of exact exchange is the inverse of r²SCAN's optical permittivity. Each relaxed cell was searched for lower electronic states. A strained one starts from the unstrained structure and magnetic order, so another form may come lower under strain. Dipoles come from the stress less the perfect supercell's, averaged over the defect's own symmetry. Charged formation energies have Kumagai and Oba's correction, with r²SCAN's static permittivity and its slope in the strain. Their dipoles take the band edge's own slope, in place of the program's estimated offset.", "known_error": "Against measurements, and as a share of their mean size, HSE06 missed the volumes of 12 dopants in Si, Ge, GaAs and diamond by 20% on average, the pressure shifts of 16 levels in Si, Ge, GaAs and InP by 19%, and the traceless dipoles of 6 defects in Si and diamond by 26%, with every clear sign right. Most of those levels' shifts are largely the band's own. No other host was checked, and so no oxide or nitride.", "definitions": "Strain and stress are positive in tension. The conventional cell's a lies along x and its b in the plane of x and y, and tensors are listed as xx, yy, zz, yz, xz and xy. The elastic dipole is minus the formation energy's slope in the strain, with the atoms' chemical potentials fixed. The relaxation volume is that energy's slope in the pressure, where 1 Å³ is 6.24 meV/GPa. It's the crystal's change of volume at a fixed number of sites. An atom's listed neighbours are only its nearest, and may leave out bonds that are over about a tenth longer. A charged defect's values depend on where its electrons go, and have the Fermi level tied to the valence band's top unless they name the conduction band. Where a strain splits either edge, dipoles and slopes take its mean, while the series takes the highest valence state and the lowest conduction one. Under biaxial strain the crystal is a film on the named plane with a free face, and under uniaxial stress a bar along the named direction with free sides, both by linear elasticity. Slopes are for the printed orientation under each equivalent plane or direction. The series takes at each sign the one that lowers the energy most, as if the defect could turn. Each charge is oriented and turned by itself, so the difference of two charges' printed slopes needn't be a level's. The values hold only for the printed form and its copies under the host's symmetry. Any form on an unlike site or along an unlike bond wasn't strained, though it can lie close in energy and have slopes of the other sign.", "notes": ["At the charge -2: In the search this pair lay above its separated parts at every Fermi level, so it isn't bound, and would last only while they can't move.", "By the search it can also take the charge +1, +3 and +4, at which it wasn't strained."], "host_crystal": {"space_group": "I4_1/amd", "a_b_c_Å": {"HSE06": [6.616, 6.616, 5.966], "DD-r²SCAN": [6.585, 6.585, 5.952], "r²SCAN": [6.623, 6.623, 5.988]}, "volume_per_atom_Å3": {"HSE06": 10.88, "DD-r²SCAN": 10.75, "r²SCAN": 10.94}, "bulk_modulus_GPa": {"HSE06": 223, "DD-r²SCAN": 238, "r²SCAN": 223}, "elastic_constants_in_HSE06_GPa": {"C11": 415, "C12": 65, "C13": 156, "C33": 491, "C44": 111, "C66": 50}, "band_gap_eV": {"HSE06": 6.49, "DD-r²SCAN": 7.79, "r²SCAN": 5.24}, "gap_under_pressure_meV_per_GPa": {"HSE06": 27.5, "DD-r²SCAN": 26.8, "r²SCAN": 27.6}, "dipole_to_add_per_unit_charge_for_the_conduction_band_in_HSE06_eV": [6.3, 6.3, 5.6, 0.0, 0.0, 0.0]}, "states": [{"charge": 0, "net_spin_μB": 0, "structure_in_HSE06": {"point_group_within_0.1_Å": "1", "in_words": "One N has 1 N at 1.49 Å, 1 Si at 1.70 Å and 1 Zr at 2.06 Å, and lies 0.85 Å from a site of O, which in the perfect crystal has 3 neighbours at a mean 2.01 Å. One N has 1 N at 1.49 Å, 1 Si at 1.74 Å and 2 Zr at 2.22 to 2.27 Å, and lies 0.58 Å from a site of O, which in the perfect crystal has 3 neighbours at a mean 2.01 Å.", "nearest_atoms_Å": ["N -0.32 0.55 -0.40", "N 0.31 -0.55 0.40", "Si -0.66 2.08 0.23", "Si -0.85 -0.99 1.60", "Zr -0.80 -1.18 -1.42", "Zr 2.50 -1.05 0.08"]}, "Bader_charges_and_volumes_in_HSE06": "N -1.40 e and 13.2 Å³; N -1.37 e and 12.3 Å³; the perfect host's O -1.53 e and 13.3 Å³; the perfect host's Si +3.30 e and 2.8 Å³; the perfect host's Zr +2.81 e and 9.5 Å³", "elastic_dipole_eV": {"HSE06": [3.7, -1.3, 8.1, 4.2, -1.2, 3.1], "DD-r²SCAN": [3.7, -1.8, 8.1, 4.7, -1.4, 3.3], "r²SCAN": [3.6, -1.7, 7.8, 4.5, -1.3, 3.1]}, "relaxation_volume_Å3": {"HSE06": 1.9, "DD-r²SCAN": 1.7, "r²SCAN": 1.7}, "slopes_of_the_formation_energy": {"meV_per_%_of_biaxial_strain": {"(0 0 1)": {"HSE06": 28, "DD-r²SCAN": 32, "r²SCAN": 31}}, "meV_per_%_of_strain_under_uniaxial_stress": {"[1 0 0]": {"HSE06": -13, "DD-r²SCAN": -13, "r²SCAN": -13}, "[0 1 0]": {"HSE06": 39, "DD-r²SCAN": 44, "r²SCAN": 42}}}}, {"charge": -2, "net_spin_μB": 0, "structure_in_HSE06": {"point_group_within_0.1_Å": "2", "in_words": "One N has 1 Si at 1.67 Å and 2 Zr at 2.01 to 2.12 Å, and lies on a site of O, which in the perfect crystal has 3 neighbours at a mean 2.01 Å. A second has the same distances.", "nearest_atoms_Å": ["N 0.63 -0.63 -1.14", "N -0.63 0.63 1.15", "Si 0.59 0.58 0.01", "Zr -2.60 0.60 1.51", "Zr 0.60 -2.61 -1.50", "Zr 0.54 0.60 2.91", "Zr 0.60 0.54 -2.90"]}, "Bader_charges_and_volumes_in_HSE06": "N -1.92 e and 14.8 Å³; N -1.92 e and 14.8 Å³", "elastic_dipole_eV": {"HSE06": [9.8, 9.8, 14.8, 1.5, -1.5, 0.0], "DD-r²SCAN": [9.9, 9.9, 15.6, 1.6, -1.6, 0.0], "r²SCAN": [9.5, 9.5, 14.9, 1.5, -1.5, 0.0]}, "relaxation_volume_Å3": {"HSE06": 7.7, "DD-r²SCAN": 7.5, "r²SCAN": 7.6}, "relaxation_volume_with_the_Fermi_level_at_the_conduction_band_Å3": {"HSE06": -1.1, "DD-r²SCAN": -1.1, "r²SCAN": -1.2}, "slopes_of_the_formation_energy": {"meV_per_%_of_biaxial_strain": {"(0 0 1)": {"HSE06": -102, "DD-r²SCAN": -100, "r²SCAN": -94}}, "meV_per_%_of_strain_under_uniaxial_stress": {"[1 0 0], [0 1 0]": {"HSE06": -49, "DD-r²SCAN": -47, "r²SCAN": -45}}}}], "levels": [{"transition": "(0/-2)", "notes": ["These charges' lowest forms are different centres, on unlike sites, along unlike axes or with their parts exchanged. So this level and its shifts hold only if the defect can move from one to the other."], "above_the_valence_band_eV": {"HSE06": 3.39, "DD-r²SCAN": 4.03, "r²SCAN": 2.46}, "growth_of_its_distance_from_the_valence_band_meV_per_GPa": {"HSE06": 18, "DD-r²SCAN": 18, "r²SCAN": 18}, "growth_of_its_distance_from_the_conduction_band_meV_per_GPa": {"HSE06": 9, "DD-r²SCAN": 9, "r²SCAN": 9}}], "agreement_of_the_methods": "Each of the defect's volumes and slopes has 3 methods. Of the 10 that aren't close to zero, they agree on every sign, and their range is a median 8% of the largest size. They agree on the order of the charges' volumes.", "series_in_HSE06": {"hydrostatic_pressure": {"volume_change_%": [-1.5, 0.0, 1.5], "pressure_GPa": [3.49, 0.0, -3.21], "band_gap_eV": [6.585, 6.493, 6.4], "charge_0": {"change_in_formation_energy_meV": [33, 0, -45], "mean_distance_from_N_to_its_1_nearest_N_Å": [1.488, 1.491, 1.493]}, "charge_-2": {"change_in_formation_energy_meV": [162, 0, -166], "mean_distance_from_N_to_its_1_nearest_Si_Å": [1.661, 1.668, 1.675]}, "(0/-2)_between_different_centres_above_the_valence_band_eV": [3.45, 3.386, 3.325]}, "biaxial_strain_on_(0 0 1)": {"strain_%": [-2.0, -1.0, 0.0, 1.0, 2.0], "stress_GPa": [-8.5, -4.03, 0.0, 3.61, 6.8], "volume_change_per_unit_strain": 1.37, "band_gap_eV": [6.677, 6.583, 6.493, 6.401, 6.307], "rise_of_the_valence_top_beyond_its_mean_slope_meV": [0, 2, 0, 2, 7], "charge_0": {"change_in_formation_energy_meV": [-75, -33, 0, 22, 28], "mean_distance_from_N_to_its_1_nearest_N_Å": [1.483, 1.488, 1.491, 1.492, 1.492]}, "charge_-2": {"change_in_formation_energy_meV": [207, 99, 0, -109, -224], "mean_distance_from_N_to_its_1_nearest_Si_Å": [1.659, 1.664, 1.668, 1.673, 1.677]}, "(0/-2)_between_different_centres_above_the_valence_band_eV": [3.527, 3.452, 3.386, 3.32, 3.26]}, "uniaxial_stress_along_[1 0 0]_unless_another_is_named": {"strain_%": [-1.0, 0.0, 1.0], "stress_GPa": [-3.79, 0.0, 3.49], "volume_change_per_unit_strain": 0.65, "band_gap_eV": [6.536, 6.493, 6.449], "charge_0": {"direction": ["[0 1 0]", null, "[1 0 0]"], "change_in_formation_energy_meV": [-43, 0, -15], "mean_distance_from_N_to_its_1_nearest_N_Å": [1.49, 1.491, 1.493]}, "charge_-2": {"change_in_formation_energy_meV": [48, 0, -52], "mean_distance_from_N_to_its_1_nearest_Si_Å": [1.667, 1.668, 1.671]}, "(0/-2)_between_different_centres_above_the_valence_band_eV": [3.431, 3.386, 3.367]}}, "run_times": ["HSE06 relaxation and search for lower states of the perfect supercell, in the DFT code (180 atoms): 40 s on one H100.", "HSE06 relaxation and search for lower states, in the DFT code, 2 runs (180 atoms): 36 to 41 s each on one H100.", "HSE06 relaxations and searches for lower states under strain of the perfect supercell, in the DFT code, 4 runs (180 atoms): 57 to 122 s each on one H200.", "HSE06 relaxations and searches for lower states under strain, in the DFT code, 2 runs (180 atoms): 236 to 305 s each on one H100.", "DD-r²SCAN relaxation and search for lower states of the perfect supercell, in the DFT code (180 atoms): 60 s on one H100.", "DD-r²SCAN relaxation and search for lower states, in the DFT code, 2 runs (180 atoms): 51 to 53 s each on one H100.", "r²SCAN relaxation and search for lower states of the perfect supercell, in the DFT code (180 atoms): 416 s on 8 vCPUs (AMD EPYC).", "r²SCAN relaxation and search for lower states, in the DFT code, 2 runs (180 atoms): 272 to 325 s each on 8 vCPUs (AMD EPYC 9755)."]}